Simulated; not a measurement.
{"property": "energy of slip along a plane", "host": "GaP", "host_structure": "zinc-blende", "slip": "slip by 1/6[1 1 -2] on (1 1 1), in the glide set", "condition": "10×10²⁰ free electrons per cm³", "series": ["The slip by 1/6[1 1 -2] on (1 1 1), in the glide set in zinc-blende GaP, by free carriers"], "definition": "It's the generalised stacking-fault energy: the excess over the perfect crystal, for each unit of area, as the crystal above a plane slips on that below. Its highest value is the unstable fault energy, and isn't a dislocation's Peierls barrier. On the straight path the atoms and the cell relax only along the normal. No atom relaxes along the vector, and the plane keeps its smallest cell, so a lower route may exist. The carriers have a uniform background of opposite charge in place of dopants, in the neutral crystal's lattice. The smearing weakens their binding, and a deep level can draw only on the carriers of this short cell.", "method": "r²SCAN, with plane waves and PAW, in a leaning periodic cell of 14 atoms with no vacuum, and one slip plane in its 22 Å. The learned potential PET-MAD mapped 99 shifts, up to 0.8 Å to either side of the straight path, in the unstrained neutral crystal. It found no route over 4% lower, and r²SCAN's top fell by under 2% when it was shaken and freed sideways. The plane waves faded out smoothly about a cutoff of 360 eV, with Gaussian smearing of 0.1 eV, and energies are taken to zero width. It was relaxed on 10×10×1 (generalised) k-points, and its energy is on 21×21×2 (generalised). The DFT code's search for lower electronic states ran on each final structure, and included magnetic ones. HSE06, PBEsol and LDA repeated the highest points and the end as single points on r²SCAN's structures, at 300, 300 and 300 eV. The structures were scaled by 0.998 for PBEsol and 0.989 for LDA, which brings the pure host to that functional's own volume. HSE06 took the coarser mesh, and its energies add r²SCAN's change from that to the finer one. There is no spin–orbit coupling, and no vibration or temperature. Neighbours are listed out to 2.88 Å, or to 1.22 times the nearest one's distance if that is more.", "known_errors": "The energy of slip hasn't been checked against measurements. Cells half as long again moved six curves' tops by 0.3% on average. A search on a wider grid, with about four times the points, found no lower unbroken path for any of 20 curves drawn at random. The effect of strain or of carriers hasn't been checked against measurements.", "geometry_r2SCAN": {"vector_in_the_printed_cells_ang": [1.928, 1.113, 0.0], "its_length_ang": 2.226, "gap_between_the_atomic_planes_ang": 0.787}, "straight_path": {"highest_energy_mJ_per_m2": {"r2SCAN": 1391, "HSE06": 1405, "PBEsol": 1371, "LDA": 1439}, "agreement": "The methods agree on the sign. They span 68, or 5% of their mean size.", "its_share_of_the_vector": 0.5, "steepest_slope_r2SCAN_GPa": 20.69, "curve_r2SCAN": {"share_of_the_vector": [0.1, 0.2, 0.3, 0.4, 0.5, 0.6, 0.7, 0.8, 0.9, 1.0], "energy_mJ_per_m2": [228, 671, 1067, 1311, 1391, 1315, 1075, 687, 254, 32.6], "restoring_stress_GPa": [17.64, 20.18, 14.68, 7.23, 0.08, -7.07, -14.45, -19.78, -17.24, 0.0], "expansion_along_the_normal_ang": [0.05, 0.12, 0.2, 0.25, 0.27, 0.24, 0.19, 0.12, 0.06, 0.03], "shortest_distance_across_the_plane_ang": ["P–Ga 2.28", "P–Ga 2.24", "P–Ga 2.23", "P–Ga 2.22", "P–Ga 2.22", "P–Ga 2.22", "P–Ga 2.22", "P–Ga 2.24", "P–Ga 2.28", "P–Ga 2.36"]}, "at_the_highest_point_r2SCAN": {"on_the_coarser_mesh_mJ_per_m2": 1389, "nearest_inequivalent_atoms": [{"element": "P", "height_ang": -3.67, "neighbours_ang": "1 Ga at 2.354, 3 Ga at 2.366", "bader_charge_e": -0.93}, {"element": "Ga", "height_ang": -2.87, "neighbours_ang": "1 P at 2.324, 3 P at 2.366", "bader_charge_e": 0.93}, {"element": "P", "height_ang": -0.55, "neighbours_ang": "2 Ga at 2.217, 1 Ga at 2.324", "bader_charge_e": -0.96}, {"element": "Ga", "height_ang": 0.55, "neighbours_ang": "2 P at 2.217, 1 P at 2.327", "bader_charge_e": 0.87}, {"element": "P", "height_ang": 2.87, "neighbours_ang": "1 Ga at 2.327, 3 Ga at 2.362", "bader_charge_e": -0.94}, {"element": "Ga", "height_ang": 3.67, "neighbours_ang": "4 P at 2.362", "bader_charge_e": 0.9}], "cell_ang": [[3.855, 0.0, 0.0], [1.928, 3.339, 0.0], [-0.964, 1.669, 22.301]], "atoms_ang": ["Ga 1.928 1.113 0.278", "P 1.928 1.113 2.637", "Ga 3.855 2.226 3.436", "P 3.855 2.226 5.790", "Ga 1.928 3.339 6.592", "P 1.928 3.339 8.916", "Ga 2.891 1.669 10.011", "P 2.891 1.669 12.338", "Ga 0.964 2.782 13.130", "P 0.964 2.782 15.491", "Ga 2.891 3.895 16.279", "P 2.891 3.895 18.638", "Ga 2.891 1.669 19.425", "P 2.891 1.669 21.785"]}}, "energy_at_the_straight_path's_end_mJ_per_m2": {"r2SCAN": 32.6, "PBEsol": 25.1, "LDA": 29.5}, "perfect_crystal_r2SCAN": {"space_group": "F-43m (216)", "unstrained_cell_to_which_the_indices_refer": {"a_ang": 5.452, "b_ang": 5.452, "c_ang": 5.452, "alpha": 90.0, "beta": 90.0, "gamma": 90.0}, "bulk_modulus_at_fixed_shape_and_sites_GPa": 88, "unstrained_gap_eV": 1.85, "atoms": [{"element": "Ga", "neighbours_ang": "4 P at 2.361", "bader_charge_e": 0.9}, {"element": "P", "neighbours_ang": "4 Ga at 2.361", "bader_charge_e": -0.94}]}, "run_times": ["r²SCAN relaxation of the perfect crystal, in the DFT code (2 atoms): 7 s on 8 vCPUs (AMD EPYC).", "a search of paths of slip on the learned potential PET-MAD (8 atoms): 19 s on 16 vCPUs (AMD EPYC).", "r²SCAN single points of the perfect crystal, in the DFT code (14 atoms): 196 s on 8 vCPUs (Intel Xeon).", "r²SCAN relaxations and single points along a slip, in the DFT code, 2 runs (14 atoms): 131 to 1,545 s each on 16 vCPUs (AMD EPYC, Intel Xeon).", "HSE06 single points on r²SCAN's structures, in the DFT code (14 atoms): 160 s on 16 vCPUs (AMD EPYC).", "PBEsol search for the perfect crystal's volume, in the DFT code (2 atoms): 5 s on 8 vCPUs (AMD EPYC).", "PBEsol single points on r²SCAN's structures, in the DFT code (14 atoms): 150 s on 16 vCPUs (Intel Xeon).", "LDA search for the perfect crystal's volume, in the DFT code (2 atoms): 5 s on 8 vCPUs (AMD EPYC).", "LDA single points on r²SCAN's structures, in the DFT code (14 atoms): 101 s on 16 vCPUs (AMD EPYC)."]}